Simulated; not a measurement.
{"material": "P2₁/c Sr₂B₂O₅(101) on Cmcm Ta₃N₅(001)", "family": "junctions of semiconductors and insulators", "design": {"substrate": "Ta3N5", "film": "Sr2B2O5", "fit": 1}, "method": "One abrupt interface between two stoichiometric slabs in vacuum, at 0 K, with the film strained to the substrate. Indices are on the axes of each space group's standard setting. Each crystal was relaxed beforehand in r²SCAN+rVV10 in VASP. The learned potential PET-MAD ranked its faces and endings, and with D3 chose the arrangement, and but for magnetic metals and some other magnets set the film's thinning and inner displacements and each slab's far face, which DFT holds as they are. r²SCAN+rVV10 in our DFT code (PAW, 480 eV, dipole correction) relaxed up to 6 Å on each side of the interface, and the same atoms of each slab alone, for up to three pairs of endings. The values are those of the pair with the highest work of separation less the cost of its two cuts, which is the potential's less what the bare slabs gain in DFT. Band edges are those of the unstrained bulk crystals in HSE06, plus any spin–orbit shift from r²SCAN in VASP, lined up by the atoms' potentials in each slab's middle, and followed to the interface along any field there.", "check_against_measurements": {"summary": "The valence offsets were compared with published measurements on 103 pairs, whatever face was measured, and the conduction offsets on 40, many of them derived from measured gaps. They were 0.91 and 0.93 eV off (root mean square). Half of the valence offsets were within 0.38 eV, but 19 missed by over 1 eV, and the worst by 3.9 eV. Sorted afterwards, those with a face that is said to be made neutral by a partly filled plane, or with a warning of a field, did no better than predicting no change, and those with a gap of over 6 eV were about 1.2 eV off. The work and the dipole are unchecked. About a fifth of the library was added after this comparison: most of its magnets, ordered alloys and semimetals, every crystal of over 24 atoms, and those with Pr, Nd or a noble gas.", "properties": {"valence offset": {"bar": "missed, with a mean error in a change of 0.92 eV, against a bar of 0.35 and 1.76 for predicting no change", "least_change_taken_as_resolved": "0.95 eV"}, "conduction offset": {"bar": "missed, with a mean error in a change of 0.70 eV, against a bar of 0.35 and 1.42 for predicting no change", "least_change_taken_as_resolved": "0.95 eV"}}}, "known_limit": "Our DFT code often warns that a k-mesh, which is shifted off Γ, lacks the crystal's symmetry. For 107 bulk crystals with that warning, the HSE06 gaps were within 0.1 eV of VASP's. Its effect on the slabs is untested.", "warnings": ["Only those faces of Sr₂B₂O₅ that have small cells were tried, so it may have one of lower energy.", "Nothing tests how far the two crystals would react in time, or whether this interface could be grown. Other faces, endings or oxygen contents can give very different values."], "caution": "Some of these results are doubtful; see the notes after them.", "substrate": {"formula": "Ta3N5", "space_group": "Cmcm", "lattice_lengths_A": [3.874, 10.24, 10.272], "face": "(001)", "cells_in_the_ending": 1, "outer_planes_before_relaxing": "TaN, N at 0.6 Å, TaN at 2.0 Å", "on_the_relaxed_bare_face": "each element's outermost atom lies at a depth of 0.0 Å for N and 0.2 Å for Ta", "hse06_gap_eV": 2.24, "r2scan_rvv10_gap_without_spin_orbit_coupling_eV": 1.58, "spin_orbit_coupling_included": true, "bare_ionisation_energy_eV": 5.39, "bare_electron_affinity_eV": 3.16}, "film": {"formula": "Sr2B2O5", "space_group": "P2_1/c", "lattice_lengths_A": [7.723, 5.335, 11.824], "face": "(101)", "cells_in_the_ending": 1, "outer_planes_before_relaxing": "Sr₂, B₄O₇ at 1.4 Å, O₃ at 1.7 Å, Sr₂ at 2.9 Å (the cut goes through a plane of Sr₃, and leaves it partly filled, with Sr₂)", "on_the_relaxed_bare_face": "each element's outermost atom lies at a depth of 0.0 Å for Sr, 0.7 Å for O and 0.9 Å for B", "note": "The lattice lengths are the unstrained crystal's, and the bare levels the strained film's.", "hse06_gap_eV": 6.17, "r2scan_rvv10_gap_without_spin_orbit_coupling_eV": 4.93, "spin_orbit_coupling_included": true, "bare_ionisation_energy_eV": 4.51, "bare_electron_affinity_eV": -1.65}, "fit": "1 cell of Sr₂B₂O₅(101) on 4 of Ta₃N₅(001), with [010] along [1-10], in 79.3 Å² and 268 atoms; the film is strained by +2.6% and −0.1% in the plane and −1.5% along its normal", "values": {"valence_offset_eV": -2.34, "conduction_offset_eV": 1.59, "work_of_separation_J_per_m2": 1.76, "shortest_distance_across_A": 2.11, "interface_dipole_eV": -3.22, "alignment": "straddling (type I), with the lower conduction edge in Ta₃N₅ and the higher valence edge in Ta₃N₅"}, "standard_errors": {}, "definitions": {"valence_offset_eV": "The film's valence edge less the substrate's.", "conduction_offset_eV": "The film's conduction edge less the substrate's.", "work_of_separation_J_per_m2": "The energy to part the interface into two relaxed slabs, with the film still strained.", "shortest_distance_across_A": "The shortest distance between an atom of the substrate and one of the film.", "interface_dipole_eV": "How far joining raises the film's levels against the substrate's, from where a common vacuum level puts them."}, "search": ["the learned potential PET-MAD, with D3's dispersion, relaxed 32 placings, and has a work of separation of 1.79 J/m² for this one", "Ta₃N₅ ends, before relaxing and in one cell of its face, in TaN, N at 0.6 Å, TaN at 2.0 Å", "Sr₂B₂O₅ ends, before relaxing and in one cell of its face, in Sr₂, B₄O₇ at 1.4 Å, O₃ at 1.7 Å, Sr₂ at 2.9 Å (the cut goes through a plane of Sr₃, and leaves it partly filled, with Sr₂)"], "other_endings": [], "bonding": "shortest distance across 2.11 Å (O–Ta, the film's atom first); contacts within 1.17 times their covalent radii and 0.7 Å of both atoms' shortest: O–Ta 5.0 per nm² at 2.11–2.17 Å, Sr–N 7.6 per nm² at 2.59–3.09 Å", "structure": {"cell_A": [[-1.937, 5.12, 0.0], [-13.559, -5.12, 0.0], [0.0, 0.0, 57.6]], "symbols": "Ta N N Ta N N N Ta Ta N N Ta N N N Ta Ta N N Ta N N N Ta Ta N N Ta N N N Ta Ta N N Ta N N N Ta Ta N N Ta N N N Ta Ta N N Ta N N N Ta Ta N N Ta N N N Ta Ta N N Ta N N N Ta Ta N N Ta N N N Ta Ta N N Ta N N N Ta Ta N N Ta N N N Ta Ta N N Ta N N N Ta Ta N N Ta N N N Ta Ta N N Ta N N N Ta Ta N N Ta N N N Ta Ta N N Ta N N N Ta Ta N N Ta N N N Ta Ta N N Ta N N N Ta Ta N N Ta N N N Ta Sr Sr O O O B O B O B O O B O O O Sr Sr Sr Sr O O O B O O B B O O B O O O Sr Sr Sr Sr O O O B O O B B O O B O O O Sr Sr Sr Sr O O O B O B O B O O B O O O Sr Sr Sr Sr O O O B O O B B O O B O O O Sr Sr Sr Sr O O O B O O B B O O B O O O Sr Sr", "substrate_atoms": 160, "positions_from_the_learned_potential_A": [[-7.75, 1.46, 7.33], [-9.69, 2.02, 7.06], [-7.75, -0.3, 7.79], [-7.75, -1.88, 8.89], [-7.75, 2.51, 9.0], [-7.75, -0.46, 10.4], [-9.69, 1.99, 10.8], [-7.75, 1.38, 11.0], [-7.75, -1.37, 12.21], [-5.81, -1.96, 12.35], [-7.75, 0.48, 12.82], [-7.75, 2.02, 14.16], [-7.75, -2.43, 14.16], [-7.75, 0.48, 15.51], [-5.81, -1.96, 15.97], [-7.75, -1.37, 16.11], [-7.75, 1.37, 17.35], [-9.69, 1.96, 17.49], [-7.75, -0.48, 17.96], [-7.75, -2.02, 19.3], [-7.75, 2.43, 19.3], [-7.75, -0.48, 20.64], [-9.69, 1.96, 21.11], [-7.75, 1.37, 21.25], [-7.75, -1.37, 22.48], [-5.81, -1.96, 22.62], [-7.75, 0.48, 23.09], [-7.75, 2.02, 24.44], [-7.75, -2.43, 24.44], [-7.75, 0.48, 25.78], [-5.81, -1.96, 26.25], [-7.75, -1.37, 26.39], [-7.75, 1.36, 27.61], [-9.68, 1.97, 27.8], [-7.73, -0.47, 28.22], [-7.73, -1.98, 29.68], [-7.73, 2.49, 29.61], [-7.84, -0.39, 30.9], [-9.7, 1.91, 31.36], [-7.71, 1.38, 31.37], [-3.88, 1.46, 7.33], [-5.81, 2.02, 7.06], [-3.88, -0.3, 7.79], [-5.81, 3.24, 8.89], [-3.87, 2.51, 9.0], [-3.87, -0.46, 10.4], [-5.81, 1.99, 10.8], [-3.87, 1.38, 11.0], [-3.87, -1.37, 12.21], [-3.87, 3.16, 12.35], [-3.87, 0.48, 12.82], [-3.87, 2.02, 14.16], [-5.81, 2.69, 14.16], [-3.87, 0.48, 15.51], [-3.87, 3.16, 15.97], [-3.87, -1.37, 16.11], [-3.87, 1.37, 17.35], [-5.81, 1.96, 17.49], [-3.87, -0.48, 17.96], [-5.81, 3.1, 19.3], [-3.87, 2.43, 19.3], [-3.87, -0.48, 20.64], [-5.81, 1.96, 21.11], [-3.87, 1.37, 21.25], [-3.87, -1.37, 22.48], [-3.87, 3.16, 22.62], [-3.87, 0.48, 23.09], [-3.87, 2.02, 24.44], [-5.81, 2.69, 24.44], [-3.87, 0.48, 25.78], [-3.87, 3.16, 26.25], [-3.87, -1.37, 26.39], [-3.86, 1.35, 27.6], [-5.81, 1.96, 27.76], [-3.88, -0.49, 28.21], [-5.77, 3.08, 29.62], [-3.85, 2.39, 29.54], [-3.6, -0.53, 30.84], [-5.73, 1.84, 31.37], [-3.82, 1.23, 31.24], [-13.56, -3.66, 7.33], [-1.94, 2.02, 7.06], [-1.94, 4.82, 7.79], [-1.94, 3.24, 8.89], [-13.56, -2.61, 9.0], [-1.94, 4.66, 10.4], [-1.94, 1.99, 10.8], [-13.56, -3.74, 11.0], [-1.94, 3.75, 12.21], [-13.56, -1.96, 12.35], [-13.56, -4.64, 12.82], [-13.56, -3.1, 14.16], [-1.94, 2.69, 14.16], [-13.56, -4.64, 15.51], [-13.56, -1.96, 15.97], [-1.94, 3.75, 16.11], [-13.56, -3.75, 17.35], [-1.94, 1.96, 17.49], [-1.94, 4.64, 17.96], [-1.94, 3.1, 19.3], [-13.56, -2.69, 19.3], [-1.94, 4.64, 20.64], [-1.94, 1.96, 21.11], [-13.56, -3.75, 21.25], [-1.94, 3.75, 22.48], [-13.56, -1.96, 22.62], [-13.56, -4.64, 23.09], [-13.56, -3.1, 24.44], [-1.94, 2.69, 24.44], [-13.56, -4.64, 25.78], [-13.56, -1.96, 26.25], [-1.94, 3.75, 26.39], [-13.56, -3.75, 27.6], [-1.93, 1.99, 27.77], [-1.92, 4.66, 28.21], [-1.95, 3.17, 29.65], [-13.59, -2.61, 29.6], [-2.13, 4.78, 30.86], [-2.0, 2.05, 31.42], [-13.61, -3.72, 31.37], [-11.62, 1.46, 7.33], [-11.63, -3.1, 7.06], [-11.62, -0.3, 7.79], [-11.62, -1.88, 8.89], [-9.69, -2.61, 9.0], [-11.62, -0.46, 10.4], [-11.62, -3.13, 10.8], [-11.62, 1.38, 11.0], [-11.62, -1.37, 12.21], [-9.69, -1.96, 12.35], [-11.62, 0.48, 12.82], [-9.69, -3.1, 14.16], [-11.62, -2.43, 14.16], [-11.62, 0.48, 15.51], [-9.69, -1.96, 15.97], [-11.62, -1.37, 16.11], [-11.62, 1.37, 17.35], [-11.62, -3.16, 17.49], [-11.62, -0.48, 17.96], [-11.62, -2.02, 19.3], [-9.69, -2.69, 19.3], [-11.62, -0.48, 20.64], [-11.62, -3.16, 21.11], [-11.62, 1.37, 21.25], [-11.62, -1.37, 22.48], [-9.69, -1.96, 22.62], [-11.62, 0.48, 23.09], [-9.69, -3.1, 24.44], [-11.62, -2.43, 24.44], [-11.62, 0.48, 25.78], [-9.69, -1.96, 26.25], [-11.62, -1.37, 26.39], [-11.62, 1.36, 27.61], [-11.63, -3.15, 27.78], [-11.64, -0.47, 28.21], [-11.64, -2.01, 29.64], [-9.69, -2.66, 29.57], [-11.5, -0.49, 30.89], [-11.64, -3.26, 31.37], [-11.64, 1.3, 31.25], [-13.79, -2.43, 50.54], [-6.48, -1.8, 50.42], [-9.64, 1.38, 49.73], [-12.54, -0.6, 49.75], [-2.23, 3.24, 49.55], [-12.9, 0.69, 49.6], [-4.28, 2.17, 49.29], [-8.74, -2.95, 49.35], [-6.59, 2.18, 49.55], [-5.46, 1.43, 49.42], [-8.55, -1.61, 49.11], [-10.06, -3.41, 49.2], [-2.86, 2.05, 49.35], [-12.26, -3.99, 49.71], [-2.19, 0.88, 49.23], [-5.53, 0.08, 49.31], [-7.96, 0.54, 48.12], [-0.11, -0.03, 47.98], [-3.57, -0.92, 48.02], [-11.23, -1.62, 47.86], [-13.75, -1.13, 46.7], [-3.4, 3.49, 46.57], [-7.02, 2.87, 46.53], [-2.92, 2.23, 46.43], [-9.16, 2.0, 46.4], [-10.74, 0.3, 46.45], [-13.82, -2.46, 46.49], [-10.54, 1.65, 46.35], [-12.72, -3.27, 46.52], [-1.49, 1.96, 46.35], [-6.39, -1.95, 46.36], [-3.65, 1.09, 46.28], [-6.95, -0.72, 46.19], [-9.6, -2.6, 46.12], [-12.98, 0.62, 45.11], [-5.79, 1.22, 44.96], [-9.08, -0.61, 44.79], [-1.89, -0.01, 44.64], [-5.23, 3.2, 43.57], [-7.89, 1.34, 43.52], [-11.13, -0.54, 43.43], [-8.43, 2.58, 43.37], [-13.31, -1.33, 43.39], [-2.09, 3.98, 43.35], [-4.29, -1.03, 43.35], [-14.57, -1.98, 43.3], [-4.07, 0.31, 43.29], [-5.67, -1.37, 43.27], [-11.91, -1.65, 43.29], [-7.82, -2.23, 43.24], [-11.47, -2.92, 43.13], [-1.14, 1.82, 43.07], [-3.5, 2.32, 42.0], [-11.25, 1.5, 41.85], [-12.98, -4.43, 41.7], [-7.17, -0.12, 41.55], [-9.53, 0.38, 40.49], [-12.76, 0.0, 40.43], [-2.85, 4.43, 40.31], [-12.32, -1.27, 40.27], [-5.0, 3.57, 40.29], [-9.66, -0.94, 40.25], [-6.6, 1.89, 40.27], [-6.38, 3.23, 40.21], [-8.58, -1.78, 40.2], [-10.92, -1.6, 40.16], [-2.23, -0.38, 40.19], [-13.09, -2.38, 40.14], [-2.78, 0.86, 40.03], [-5.44, -1.0, 39.98], [-8.78, 2.21, 38.92], [-1.59, 2.81, 38.77], [-4.88, 0.98, 38.6], [-11.25, -3.54, 38.45], [-14.63, -0.32, 37.39], [-3.65, 2.88, 37.3], [-6.98, 1.15, 37.15], [-4.26, 4.09, 37.1], [-9.15, 0.37, 37.01], [-11.49, 0.47, 36.98], [-13.7, -4.61, 37.08], [-10.38, -0.34, 37.08], [-13.54, -3.25, 36.95], [-1.5, 0.14, 36.92], [-7.73, 0.03, 37.07], [-3.65, -0.76, 37.01], [-7.29, -1.26, 37.08], [-10.46, -1.68, 37.09], [-12.83, -1.29, 35.76], [-7.1, 3.15, 35.55], [-8.75, -2.7, 35.66], [-2.4, 1.93, 35.36], [-4.96, 2.51, 34.47], [-7.81, 1.14, 33.43], [-11.55, 1.28, 33.34], [-7.11, 0.07, 33.96], [-13.61, 0.51, 34.2], [-1.78, 4.05, 34.45], [-4.85, 1.27, 33.97], [-14.96, 0.15, 34.03], [-3.66, 0.91, 33.34], [-5.74, 0.21, 34.23], [-10.87, -3.51, 33.86], [-7.68, -1.11, 34.25], [-11.07, -2.27, 34.32], [-13.89, -4.07, 33.44], [-3.84, 4.1, 32.8], [-9.68, -0.83, 32.77]], "relaxed_positions_A": [[-7.75, 1.46, 7.33], [-9.69, 2.02, 7.06], [-7.75, -0.3, 7.79], [-7.75, -1.88, 8.89], [-7.75, 2.51, 9.0], [-7.75, -0.46, 10.4], [-9.69, 1.99, 10.8], [-7.75, 1.38, 11.0], [-7.75, -1.37, 12.21], [-5.81, -1.96, 12.35], [-7.75, 0.48, 12.82], [-7.75, 2.02, 14.16], [-7.75, -2.43, 14.16], [-7.75, 0.48, 15.51], [-5.81, -1.96, 15.97], [-7.75, -1.37, 16.11], [-7.75, 1.37, 17.35], [-9.69, 1.96, 17.49], [-7.75, -0.48, 17.96], [-7.75, -2.02, 19.3], [-7.75, 2.43, 19.3], [-7.75, -0.48, 20.64], [-9.69, 1.96, 21.11], [-7.75, 1.37, 21.25], [-7.75, -1.37, 22.48], [-5.81, -1.96, 22.62], [-7.75, 0.48, 23.09], [-7.75, 2.02, 24.44], [-7.75, -2.43, 24.44], [-7.75, 0.48, 25.78], [-5.81, -1.96, 26.25], [-7.75, -1.37, 26.39], [-7.75, 1.37, 27.6], [-9.68, 1.97, 27.8], [-7.74, -0.47, 28.21], [-7.74, -1.94, 29.67], [-7.73, 2.5, 29.62], [-7.84, -0.37, 30.92], [-9.7, 1.94, 31.38], [-7.72, 1.41, 31.37], [-3.88, 1.46, 7.33], [-5.81, 2.02, 7.06], [-3.88, -0.3, 7.79], [-5.81, 3.24, 8.89], [-3.87, 2.51, 9.0], [-3.87, -0.46, 10.4], [-5.81, 1.99, 10.8], [-3.87, 1.38, 11.0], [-3.87, -1.37, 12.21], [-3.87, 3.16, 12.35], [-3.87, 0.48, 12.82], [-3.87, 2.02, 14.16], [-5.81, 2.69, 14.16], [-3.87, 0.48, 15.51], [-3.87, 3.16, 15.97], [-3.87, -1.37, 16.11], [-3.87, 1.37, 17.35], [-5.81, 1.96, 17.49], [-3.87, -0.48, 17.96], [-5.81, 3.1, 19.3], [-3.87, 2.43, 19.3], [-3.87, -0.48, 20.64], [-5.81, 1.96, 21.11], [-3.87, 1.37, 21.25], [-3.87, -1.37, 22.48], [-3.87, 3.16, 22.62], [-3.87, 0.48, 23.09], [-3.87, 2.02, 24.44], [-5.81, 2.69, 24.44], [-3.87, 0.48, 25.78], [-3.87, 3.16, 26.25], [-3.87, -1.37, 26.39], [-3.86, 1.37, 27.59], [-5.81, 1.96, 27.77], [-3.9, -0.49, 28.21], [-5.78, 3.12, 29.61], [-3.85, 2.41, 29.53], [-3.58, -0.51, 30.85], [-5.73, 1.88, 31.4], [-3.82, 1.26, 31.23], [-13.56, -3.66, 7.33], [-1.94, 2.02, 7.06], [-1.94, 4.82, 7.79], [-1.94, 3.24, 8.89], [-13.56, -2.61, 9.0], [-1.94, 4.66, 10.4], [-1.94, 1.99, 10.8], [-13.56, -3.74, 11.0], [-1.94, 3.75, 12.21], [-13.56, -1.96, 12.35], [-13.56, -4.64, 12.82], [-13.56, -3.1, 14.16], [-1.94, 2.69, 14.16], [-13.56, -4.64, 15.51], [-13.56, -1.96, 15.97], [-1.94, 3.75, 16.11], [-13.56, -3.75, 17.35], [-1.94, 1.96, 17.49], [-1.94, 4.64, 17.96], [-1.94, 3.1, 19.3], [-13.56, -2.69, 19.3], [-1.94, 4.64, 20.64], [-1.94, 1.96, 21.11], [-13.56, -3.75, 21.25], [-1.94, 3.75, 22.48], [-13.56, -1.96, 22.62], [-13.56, -4.64, 23.09], [-13.56, -3.1, 24.44], [-1.94, 2.69, 24.44], [-13.56, -4.64, 25.78], [-13.56, -1.96, 26.25], [-1.94, 3.75, 26.39], [-13.57, -3.73, 27.59], [-1.93, 1.98, 27.78], [-1.93, 4.66, 28.21], [-1.95, 3.22, 29.65], [-13.59, -2.61, 29.61], [-2.1, 4.79, 30.89], [-2.0, 2.07, 31.44], [-13.6, -3.69, 31.38], [-11.62, 1.46, 7.33], [-11.63, -3.1, 7.06], [-11.62, -0.3, 7.79], [-11.62, -1.88, 8.89], [-9.69, -2.61, 9.0], [-11.62, -0.46, 10.4], [-11.62, -3.13, 10.8], [-11.62, 1.38, 11.0], [-11.62, -1.37, 12.21], [-9.69, -1.96, 12.35], [-11.62, 0.48, 12.82], [-9.69, -3.1, 14.16], [-11.62, -2.43, 14.16], [-11.62, 0.48, 15.51], [-9.69, -1.96, 15.97], [-11.62, -1.37, 16.11], [-11.62, 1.37, 17.35], [-11.62, -3.16, 17.49], [-11.62, -0.48, 17.96], [-11.62, -2.02, 19.3], [-9.69, -2.69, 19.3], [-11.62, -0.48, 20.64], [-11.62, -3.16, 21.11], [-11.62, 1.37, 21.25], [-11.62, -1.37, 22.48], [-9.69, -1.96, 22.62], [-11.62, 0.48, 23.09], [-9.69, -3.1, 24.44], [-11.62, -2.43, 24.44], [-11.62, 0.48, 25.78], [-9.69, -1.96, 26.25], [-11.62, -1.37, 26.39], [-11.62, 1.38, 27.6], [-11.63, -3.14, 27.79], [-11.66, -0.47, 28.21], [-11.64, -1.96, 29.63], [-9.69, -2.65, 29.56], [-11.49, -0.46, 30.9], [-11.63, -3.21, 31.41], [-11.63, 1.33, 31.24], [-13.79, -2.46, 50.49], [-6.48, -1.83, 50.37], [-9.65, 1.35, 49.69], [-12.54, -0.62, 49.7], [-2.23, 3.22, 49.51], [-12.91, 0.67, 49.56], [-4.28, 2.14, 49.24], [-8.74, -2.98, 49.31], [-6.6, 2.16, 49.5], [-5.46, 1.41, 49.37], [-8.55, -1.64, 49.07], [-10.07, -3.44, 49.16], [-2.86, 2.03, 49.31], [-12.26, -4.01, 49.67], [-2.19, 0.86, 49.19], [-5.53, 0.05, 49.27], [-7.97, 0.52, 48.07], [-0.11, -0.05, 47.93], [-3.57, -0.95, 47.97], [-11.23, -1.65, 47.81], [-13.75, -1.15, 46.66], [-3.4, 3.47, 46.52], [-7.02, 2.84, 46.49], [-2.92, 2.2, 46.38], [-9.17, 1.97, 46.36], [-10.74, 0.28, 46.41], [-13.82, -2.48, 46.45], [-10.54, 1.63, 46.3], [-12.72, -3.29, 46.48], [-1.49, 1.93, 46.3], [-6.4, -1.98, 46.31], [-3.65, 1.06, 46.24], [-6.95, -0.74, 46.15], [-9.61, -2.62, 46.07], [-12.98, 0.59, 45.06], [-5.79, 1.2, 44.91], [-9.08, -0.63, 44.74], [-1.89, -0.03, 44.59], [-5.23, 3.18, 43.53], [-7.9, 1.31, 43.47], [-11.14, -0.57, 43.38], [-8.44, 2.55, 43.32], [-13.32, -1.35, 43.35], [-2.09, 3.95, 43.31], [-4.3, -1.06, 43.3], [-14.57, -2.01, 43.26], [-4.07, 0.29, 43.25], [-5.67, -1.4, 43.22], [-11.91, -1.68, 43.25], [-7.82, -2.26, 43.2], [-11.47, -2.95, 43.08], [-1.14, 1.79, 43.02], [-3.5, 2.29, 41.96], [-11.25, 1.48, 41.81], [-12.98, -4.46, 41.66], [-7.18, -0.15, 41.5], [-9.53, 0.35, 40.44], [-12.77, -0.03, 40.38], [-2.85, 4.4, 40.27], [-12.32, -1.3, 40.22], [-5.0, 3.55, 40.24], [-9.66, -0.97, 40.21], [-6.6, 1.86, 40.22], [-6.38, 3.2, 40.16], [-8.59, -1.81, 40.16], [-10.92, -1.62, 40.12], [-2.24, -0.41, 40.14], [-13.1, -2.41, 40.09], [-2.78, 0.83, 39.99], [-5.44, -1.03, 39.93], [-8.79, 2.18, 38.87], [-1.59, 2.78, 38.72], [-4.88, 0.95, 38.55], [-11.25, -3.57, 38.4], [-14.63, -0.33, 37.39], [-3.65, 2.87, 37.28], [-6.99, 1.15, 37.14], [-4.27, 4.08, 37.08], [-9.16, 0.35, 36.95], [-11.49, 0.46, 36.97], [-13.71, -4.62, 37.07], [-10.39, -0.35, 37.05], [-13.53, -3.26, 36.93], [-1.51, 0.14, 36.94], [-7.73, 0.02, 37.04], [-3.65, -0.78, 36.99], [-7.29, -1.26, 37.08], [-10.46, -1.69, 37.09], [-12.84, -1.3, 35.71], [-7.1, 3.13, 35.49], [-8.76, -2.71, 35.64], [-2.39, 1.92, 35.3], [-4.94, 2.51, 34.46], [-7.81, 1.18, 33.46], [-11.54, 1.28, 33.36], [-7.12, 0.09, 33.97], [-13.61, 0.52, 34.2], [-1.78, 4.08, 34.47], [-4.85, 1.27, 33.97], [-14.96, 0.17, 34.05], [-3.65, 0.89, 33.36], [-5.74, 0.22, 34.24], [-10.86, -3.5, 33.87], [-7.7, -1.08, 34.26], [-11.05, -2.26, 34.33], [-13.9, -4.04, 33.47], [-3.86, 4.13, 32.77], [-9.72, -0.8, 32.76]], "largest_force_eV_per_A": 0.019}, "notes_on_the_results": {"warnings": ["Sr₂B₂O₅'s bare levels, and so the dipole, are those of its partly filled plane, and may be far from a real surface's. So may the line-up, where the crystals hardly bond.", "The joined cell has rearranged, moving an atom of O in Sr₂B₂O₅ by 1.5 Å, and another search could end elsewhere."]}, "run_times": ["structure search with the learned potential PET-MAD and D3 (268 atoms): 759 s on 16 vCPUs (Intel Xeon).", "r²SCAN+rVV10 potentials and edges of a bulk crystal in our DFT code, 2 runs (16 to 36 atoms): 6 to 8 s each on 16 vCPUs (AMD EPYC).", "HSE06 band edges of a bulk crystal in our DFT code (16 atoms): 13 s on 16 vCPUs (AMD EPYC).", "HSE06 band edges of a bulk crystal in our DFT code (36 atoms): 28 s on 60 vCPUs (AMD EPYC).", "r²SCAN+rVV10 relaxation of a slab in our DFT code, 3 runs (108 to 268 atoms): 201 to 2,226 s each on 16 vCPUs (Intel Xeon).", "r²SCAN+rVV10 single point of a slab in our DFT code, 3 runs (108 to 268 atoms): 44 to 309 s each on 16 vCPUs (AMD EPYC)."]}